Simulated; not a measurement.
{"formula": "SrV2O6", "space_group": "C222", "property": "Pockels effect", "method": {"name": "r²SCAN perturbation theory for χ⁽²⁾, the Raman tensors, the Born charges and the vibrations at Γ, in a clamped cell at 0 K and at low optical frequency", "program": "The DFT code, with our own scripts for combining those by Veithen, Gonze and Ghosez's formula", "known_error": "The error of these figures isn't known, since our tests against measurement counted no such run."}, "notes": ["The remaining notes are on the crystal's structure and ground state.", "In our tests on thirteen oxides of pentavalent V, the gap in r²SCAN was from 13% narrower than the measured one to 30% wider, and more often wider."], "caution": "Some of these results are doubtful; see the notes after them.", "values": {"largest_r_pm_per_V": null, "largest_n3r_pm_per_V": null, "largest_n3r_over_the_permittivity_along_the_field_pm_per_V": null}, "structure": {"cell": {"a": 8.253, "b": 12.369, "c": 7.64}, "sites": [["Sr", "2a", 0, 0, 0], ["Sr", "4h", 0, 0.1708, 0.5], ["V", "4k", 0.25, 0.25, 0.9222], ["V", "8l", 0.184, 0.4298, 0.2598], ["O", "4j", 0, 0.5, 0.239], ["O", "8l", 0.0865, 0.2373, 0.8015], ["O", "8l", 0.1604, 0.0105, 0.7002], ["O", "8l", 0.1786, 0.3425, 0.4202], ["O", "8l", 0.2435, 0.3702, 0.0547]], "relaxed_in": "r²SCAN", "starting_structure": "a guess, made by putting other elements into another crystal's structure, and relaxing or resizing it with learned potentials"}, "ground_state": {"method": "r²SCAN", "program": "dft", "energy_above_hull_meV_per_atom": 1, "magnetic_order": "none"}, "notes_on_the_results": {"notes": ["This run failed a check, so its figures are only in these notes, as calculated, and aren't given as values. A polar vibration, at 12 cm⁻¹, is too near zero to tell whether the crystal would distort, since for such a vibration a real frequency under 22 cm⁻¹ can't be told from an imaginary one. That vibration's kinetic energy is 61% Sr and 33% O. The polar vibrations' springs are so weak, above all that of the one at 12 cm⁻¹, that an error of 0.06 eV/Å² in the force constants could change the result by more than a quarter.", "The electrons' response keeps r²SCAN's own gap, which is about 3.3 eV on its k-mesh, though a mesh can miss the band edges. The cell is clamped, as above its acoustic resonances, so the part that a piezoelectric strain adds is left out.", "r in pm/V, with its electrons' and its ions' parts in brackets, and x, y and z along a, b and c: r₅₂ = +6.54 (−0.25, +6.79), r₄₁ = −0.85 (−0.26, −0.59), r₆₃ = −0.27 (−0.24, −0.03), and symmetry gives the rest.", "The largest coefficient for any polarisation of the light and direction of the field is 6.54 pm/V, for light polarised at θ = 45° from z and φ = 0° from x, and a field along b. The clamped permittivity along that field is 70.9.", "Of that coefficient, taken as positive, the electrons give −0.25 pm/V and the ions +6.79. The ions' largest parts come from the vibrations at 12 cm⁻¹ (+7.26 pm/V, with its kinetic energy 61% on Sr and 33% on O) and 88 cm⁻¹ (+1.19 pm/V, with 68% on Sr, 19% on V and 13% on O). With the force constants stiffer by an assumed error of 0.06 eV/Å², the largest r would be about 1.19 pm/V. With them as much softer, it could change far more.", "The electrons' refractive index n at low frequency is 1.954 for light polarised along a, 1.910 along b and 1.868 along c. A field E changes the refractive index n by −n³rE/2.", "The product n³r reaches 45.7 pm/V, for about the same light and field as r.", "The ratio of n³r to the clamped permittivity along the field reaches 1.03 pm/V, for light polarised at θ = 47° from z and φ = 9° from x, and a field at θ = 21° from z and φ = −71° from x. There n is 1.913, the clamped permittivity is 15.5, and r is 2.28 pm/V, of which the electrons give −0.04 pm/V and the ions +2.33. The ions' largest part comes from the vibration at 12 cm⁻¹ (+2.47 pm/V, with its kinetic energy 61% on Sr and 33% on O). With the force constants stiffer by an assumed error of 0.06 eV/Å², the r in the largest n³r over the permittivity would be about 0.46 pm/V. With them as much softer, it could change far more."]}, "run_times": {"this_property": ["r²SCAN DFPT Raman tensors and χ⁽²⁾ with their ground state (27 atoms, 18 k-points, 3×3×3 k-mesh for the density and further k-points of its own for the field's response): 3.5 min on 16 vCPUs (Intel Xeon).", "r²SCAN DFPT Γ-point phonons, permittivity and Born charges with their ground state (27 atoms, 3×3×3 k-mesh, further k-points of its own for the field's response): 2.6 min on 16 vCPUs (Intel Xeon).", "Together these used 98 vCPU-minutes."]}}